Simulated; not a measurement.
{"reaction": "Ni(acac)2 + SiH4 → Ni(SiH3)(acac) + Hacac", "what": "Silylation in the gas: the SiH3 of SiH4 takes the place of acac on Ni, and that leaves with its H.", "abbreviations": {"Hacac": "acetylacetone (enol), C5H8O2", "acac": "acetylacetonate, C5H7O2"}, "about": "One reaction of two uncharged molecules in the gas. The first is a precursor for atomic layer or chemical vapour deposition, a fragment of one or the product of its earlier exchanges, and the other a co-reactant, etchant, by-product or radical that it may meet. Such reactions run where doses overlap, and are only analogues of those on a surface. The reaction was listed by rule, so the same pair may react faster in another way, and its molecules may never have been made. Each is taken as a monomer, though some, such as BH3 and many of Al's, dimerise. Formulas show which atoms are joined, and no multiple bonds.", "method": {"program": "PySCF 2.15.1, in Gaussian basis sets with density fitting. Elements beyond Kr have scalar-relativistic core potentials, and lighter ones no relativity.", "search": "The learned potential OrbMol-v2 searched each molecule's shapes, conformers and spins. It sought the path from random guesses with the bonds half made, and by drawing the free molecules together, and followed each saddle down on both sides. Isomers of one complex are taken to interconvert freely.", "structures": "The lowest few forms of each molecule and the lowest path's saddles were relaxed in ωB97X-D3(BJ), in def2-TZVP with def2-SVP on C and H. So were that path's intermediates, and the reactants' complex and the deepest one where the potential binds them by over 34 kJ/mol, in one whole spin. That functional also gave the harmonic vibrations (by finite differences), the dipoles, the Mayer bond orders and the Hirshfeld charges, whose free atoms are spherical, spin-restricted Hartree–Fock ones. A structure that is marked as repeated is ωB97X-V's instead, as are its vibrations.", "energies": "Single points on those structures in def2-TZVPD, with no counterpoise correction. ωB97M-V is the main method, and each molecule has the spin that is lowest in it. Open shells are unrestricted, and so is a singlet saddle, pair's complex or molecule with a partly filled d shell, where ωB97X-D3(BJ) finds that lower. Those states were tested for stability only in that functional, from which the others start. The d⁰ molecules of Cr, Ru and Os were tested too, unless a doubt says otherwise, but are taken as open shells only where all four functionals prefer that by 8 kJ/mol or more, since exact exchange favours it. Other singlet molecules are restricted and untested. r²SCAN has no exact exchange, and usually puts barriers too low. Spin–orbit coupling is left out, but for the levels of free O, OH and halogen atoms, which are from separate first-order PBE0 runs in our DFT code.", "thermal_terms": "Ideal gases at 1 bar, of rigid rotors with unscaled harmonic vibrations, each in one conformer. The entropy of modes under about 100 cm⁻¹ is damped by Grimme's formula. All the methods share these terms.", "rates": "Transition-state theory from the free reactants over each saddle, with Eckart's tunnelling. That is in series with their meeting, as hard spheres 5 Å across, and with the products' parting, by detailed balance with such a meeting (or for a single product, with its falling apart at kT/h). They're forward rates, in the limit of high pressure, with any complex in a steady state. An error of 10 kJ/mol changes one eightfold at 300 °C. The shared entropies' error can be tenfold too, and isn't in the spread."}, "known_errors": ["Against measurements on small molecules, ωB97M-V missed three of our five marks. Its reaction enthalpies are off by 7 kJ/mol on average (8%) in 27 cases with no transition metal, which passed, and by 20 (24%) in 14 with one, which missed. Its 16 rates of abstraction are off threefold on average, which passed. Its 12 other rates are off twentyfold, and their changes between like cases by 106%, which missed. The worst are its only two of transition metals: Ti(NMe2)4 with NH3 is ten million times too slow, for no known reason, and Fe(CO)4 with H2, which changes spin, 20,000 times too fast. Its 20 activation energies are off by 7 kJ/mol (42%), which missed. In that order CCSD(T), which lacks that Ti case, is off by 6%, 16%, elevenfold, eightfold and 21%. Four more cases have no calculated rate. Nearly all the rates are of silanes and germanes, and none is of Mo, W, Ru, Rh or Ir, nor of an exchange between centres, a silylation, an addition to an oxo or a transfer of O.", "In 47 random cases with a rate, most of them small, a separate search from other random starts gave one over ten times higher in 1 (2%), by 300,000 times, and over ten times lower in 2.", "DFT refines only the potential's lowest saddle for a stage, unless that fails. "], "molecules": {"Ni(acac)2": {"spin": "triplet", "other_spins_over_it_kJ_mol": {"singlet": {"ωB97M-V": 2.5, "PW6B95-D3(BJ)": -3.7, "PBE0-D3(BJ)": 3.9, "r²SCAN-D4": -16.6}}, "reacting_bonds": ["Ni–O 1.93 Å, order 0.53; summed over that group's 2 donor atoms, 1.03"], "charges_e": ["Ni +0.42"], "dipole_D": 0.79, "symmetry_number": 2}, "SiH4": {"spin": "singlet", "reacting_bonds": ["H–Si 1.48 Å, order 0.96"], "dipole_D": 0.0, "symmetry_number": 12}, "Ni(SiH3)(acac)": {"spin": "triplet", "other_spins_over_it_kJ_mol": {"singlet, as one determinant that mixes spins (⟨S²⟩ is 0.59 in ωB97M-V), so the pure spin's gap can be twice this": {"ωB97M-V": 34.9, "PW6B95-D3(BJ)": 33.3, "PBE0-D3(BJ)": 38.5, "r²SCAN-D4": 31.2}}, "reacting_bonds": ["Ni–Si 2.33 Å, order 0.97"], "charges_e": ["Ni +0.29"], "dipole_D": 4.27, "symmetry_number": 1}, "Hacac": {"spin": "singlet", "reacting_bonds": ["H–O 1.01 Å, order 0.86"], "dipole_D": 3.23, "symmetry_number": 1}}, "reaction_enthalpy_at_298_K_kJ_mol": {"ωB97M-V": 151.0, "PW6B95-D3(BJ)": 146.7, "PBE0-D3(BJ)": 134.9, "r²SCAN-D4": 141.1, "range": "16.1 kJ/mol, 11% of their mean size", "signs": "agree"}, "of_which_zero_point_kJ_mol": 7.7, "reaction_entropy_at_298_K_J_mol_K": 52.3, "ωB97M-V_reaction_free_energy_at_1_bar_kJ_mol": {"100 °C": 131.3, "200 °C": 125.9, "300 °C": 120.5, "400 °C": 115.1}, "paths": [{"whole_spin": "triplet", "tries": 144, "path": "The lowest found. A lower one may exist.", "stages": [{"repeated": "So it was repeated in ωB97X-V, which gave any structure and vibrations here. ", "saddle_between": "the reactants' complex and the products' complex, by descents on the potential, whose saddle is like this one", "imaginary_mode_cm-1": "895i", "enthalpy_over_the_free_reactants_at_298_K_kJ_mol": {"ωB97M-V": 140.9, "PW6B95-D3(BJ)": 139.9, "PBE0-D3(BJ)": 124.5, "r²SCAN-D4": 111.7, "range": "29.2 kJ/mol, 23% of their mean size", "signs": "agree"}, "of_which_zero_point_kJ_mol": -4.9, "entropy_at_298_K_J_mol_K": -137.8, "parting": ["Ni–O 2.00 Å, order 0.42; summed over that group's 2 donor atoms, 0.64", "H–Si 1.95 Å, order 0.34"], "forming": ["Ni–Si 2.50 Å, order 0.61", "H–O 1.16 Å, order 0.46"], "other_bonds_between_the_two": ["Ni–H 1.80 Å, order 0.18"], "charge_on_the_first_reactants_atoms_e": 0.07, "spin_on_them": 1.83, "structure_Å": "Ni 0.00 0.00 0.00; C -2.98 2.85 0.92; H -3.78 2.88 1.68; H -2.28 3.69 1.08; H -3.42 2.97 -0.08; C -2.20 1.55 0.96; O -1.29 1.45 0.07; C -2.52 0.58 1.92; H -3.33 0.80 2.62; C -1.91 -0.69 2.01; C -2.41 -1.68 3.03; H -1.57 -1.95 3.70; H -2.71 -2.61 2.52; H -3.25 -1.30 3.63; O -0.95 -1.10 1.28; C 1.88 0.94 -3.79; H 1.07 1.66 -3.97; H 2.85 1.47 -3.77; H 1.92 0.20 -4.60; C 1.66 0.25 -2.46; O 0.63 0.55 -1.82; C 2.64 -0.73 -2.07; H 3.47 -0.88 -2.77; C 2.57 -1.59 -1.01; C 3.54 -2.72 -0.84; H 2.97 -3.67 -0.79; H 4.27 -2.78 -1.66; H 4.07 -2.61 0.12; O 1.66 -1.53 -0.04; Si 1.65 1.22 1.43; H 0.75 1.53 2.59; H 1.66 -0.49 0.49; H 2.97 0.83 2.03; H 1.90 2.49 0.69"}], "lowest_complexes_found": [{"what": "the products' complex", "enthalpy_over_the_free_reactants_at_298_K_kJ_mol": {"ωB97M-V": 84.3, "PW6B95-D3(BJ)": 84.4, "PBE0-D3(BJ)": 71.8, "r²SCAN-D4": 74.0, "range": "12.6 kJ/mol, 16% of their mean size", "signs": "agree"}, "entropy_at_298_K_J_mol_K": -120.7, "parting": ["Ni–O 2.10 Å, order 0.24", "H–Si 4.82 Å, order 0.00"], "forming": ["Ni–Si 2.34 Å, order 0.90", "H–O 1.00 Å, order 0.90"], "charge_on_the_first_reactants_atoms_e": 0.08, "spin_on_them": 1.8}]}], "rates": {"°C": [100, 200, 300, 400], "log10_rate_constant_cm3_per_molecule_and_s": {"ωB97M-V": [-33.4, -29.1, -26.2, -24.2], "PW6B95-D3(BJ)": [-33.3, -29.0, -26.1, -24.1], "PBE0-D3(BJ)": [-31.1, -27.3, -24.7, -22.9], "r²SCAN-D4": [-29.3, -25.9, -23.6, -21.9], "range": [4.1, 3.2, 2.6, 2.3]}, "ωB97M-V_log10_chance_per_collision": [-24.0, -19.7, -16.9, -14.9], "ωB97M-V_limited_at_300_°C_by": "a saddle", "ωB97M-V_tunnelling_factor_at_the_highest_saddle": [1.0, 1.0, 1.0, 1.0]}, "doubts": ["Some of these results are doubtful; see the notes after them."], "notes_on_the_results": {"doubts": ["Ni(acac)2 is lower as a singlet in PW6B95-D3(BJ) (4 kJ/mol) and r²SCAN-D4 (17 kJ/mol), but every method's values are for the triplet."]}, "run_times": ["search over shapes, conformers and spins, with the learned potential OrbMol-v2 (29 atoms): 203 s on 16 vCPUs (AMD EPYC).", "ωB97X-D3(BJ) relaxations and vibrations, and single points in four functionals, in PySCF (29 atoms): 9,470 s on 16 vCPUs (AMD EPYC).", "search over shapes, conformers and spins, with the learned potential OrbMol-v2, 3 runs (5 to 19 atoms): 13 to 98 s each on 4 vCPUs (AMD EPYC, Intel Xeon).", "ωB97X-D3(BJ) relaxations and vibrations, and single points in four functionals, in PySCF (5 atoms): 24 s on 4 vCPUs (AMD EPYC).", "ωB97X-D3(BJ) relaxations and vibrations, and single points in four functionals, in PySCF, 2 runs (15 to 19 atoms): 399 to 7,507 s each on 8 vCPUs (AMD EPYC, Intel Xeon).", "search for a reaction's path, with the learned potential OrbMol-v2, 2 runs (34 atoms): 1,550 to 1,676 s each on 16 vCPUs (AMD EPYC).", "ωB97X-D3(BJ) saddle search and vibrations, and single points in four functionals, in PySCF (34 atoms): 9,540 s on 32 vCPUs (Intel Xeon).", "ωB97X-V saddle search and vibrations, and single points in four functionals, in PySCF (34 atoms): 12,025 s on 32 vCPUs (AMD EPYC).", "ωB97X-D3(BJ) relaxation of a complex, its vibrations, and single points in four functionals, in PySCF (34 atoms): 8,722 s on 32 vCPUs (AMD EPYC)."]}